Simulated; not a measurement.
{"material": "amorphous Si₇₀Al₁₆La₁₄ oxynitride with 40% N", "family": "silicate, aluminate and oxynitride glasses", "design": {"Al": 16, "Mg": 0, "Sr": 0, "La": 14, "Y": 0, "Sc": 0, "Ta": 0, "Ti": 0, "nitrogen": 40}, "nominal_atomic_percent": {"Si": 27.54, "Al": 6.29, "La": 5.51, "O": 36.39, "N": 24.26}, "method": "One small cell of this glass, which a learned potential quenched from the melt. r²SCAN in the DFT code relaxed the atoms without spin, in a cell whose volume the potential had set, and HSE06 was run on the result. A gap lies between a cell's highest filled and lowest empty levels at Γ, so tail and defect states count. The formation energy is from the elements' crystals and O₂ and N₂ molecules, with no correction. The quench is many orders of magnitude faster than any real melt's, and the glass has no hydrogen or pores, so a deposited film may be denser or lighter. This composition may crystallise, unmix or lose nitrogen when it is really melted.", "check_against_measurements": "None of these values has been checked against measurements.", "atoms_in_the_cell": {"Al": 5, "La": 5, "N": 20, "O": 29, "Si": 22}, "shows_crystalline_order": false, "formation_energy_ev_per_atom": -2.263, "r2scan_gap_ev": 3.428, "hse06_gap_ev": 4.627, "relaxation": {"converged": true, "steps": 8, "energy_change_ev": -0.172, "largest_force_left_ev_per_angstrom": 0.024}, "structure_from_the_learned_potential": {"cubic_cell_side_angstrom": 10.17, "positions_angstrom": {"Al": [[6.058, 9.763, 7.218], [1.495, 1.322, 8.435], [8.861, 10.155, 8.085], [8.129, 2.121, 1.198], [0.922, 8.552, 1.985]], "La": [[1.087, 8.371, 6.229], [2.116, 4.76, 8.928], [6.096, 7.457, 10.114], [1.422, 1.88, 5.012], [7.729, 6.629, 7.164]], "N": [[6.686, 4.46, 4.309], [8.038, 3.181, 2.663], [3.599, 8.933, 0.885], [2.604, 4.694, 1.385], [3.921, 6.194, 8.479], [8.322, 1.71, 8.769], [8.685, 6.578, 9.774], [6.41, 1.796, 0.57], [7.325, 1.789, 5.141], [5.484, 1.156, 3.158], [4.564, 8.678, 3.472], [7.495, 9.51, 3.882], [4.702, 2.743, 5.602], [5.528, 1.227, 7.997], [5.179, 10.136, 5.589], [3.434, 7.727, 5.931], [5.279, 3.835, 1.939], [5.668, 8.057, 7.714], [1.013, 8.08, 0.166], [2.105, 0.419, 9.823]], "O": [[0.362, 0.424, 7.475], [8.691, 3.777, 0.102], [4.353, 3.634, 8.206], [10.089, 5.253, 1.643], [1.309, 4.073, 6.472], [2.8, 1.805, 7.33], [7.835, 9.786, 6.582], [2.478, 9.944, 5.02], [9.668, 6.154, 5.866], [7.186, 9.746, 9.056], [7.36, 5.588, 1.645], [4.004, 4.908, 3.967], [0.84, 6.48, 8.25], [8.806, 0.572, 1.624], [1.638, 0.038, 2.295], [6.48, 5.354, 8.747], [9.409, 8.417, 8.121], [5.406, 5.251, 6.392], [1.069, 3.308, 3.235], [4.487, 6.502, 1.864], [0.613, 2.798, 8.993], [9.059, 4.279, 7.63], [2.136, 7.559, 2.829], [2.852, 8.586, 8.234], [9.425, 8.298, 2.383], [9.306, 3.574, 5.148], [3.674, 1.722, 1.363], [6.712, 9.008, 1.727], [9.781, 0.348, 4.905]], "Si": [[3.629, 7.887, 2.29], [5.13, 4.356, 5.04], [5.936, 9.627, 3.14], [8.285, 9.408, 2.354], [5.217, 2.106, 1.725], [7.926, 3.185, 4.367], [6.791, 4.348, 2.575], [1.191, 4.422, 2.154], [5.619, 1.45, 4.875], [8.719, 5.367, 0.731], [8.195, 0.29, 5.098], [6.714, 1.183, 9.207], [10.077, 7.388, 9.251], [9.997, 4.607, 6.238], [2.376, 8.911, 9.75], [2.761, 0.41, 1.189], [5.085, 5.09, 8.01], [3.901, 9.099, 5.048], [4.376, 2.237, 7.294], [4.007, 4.941, 2.288], [4.04, 7.598, 7.489], [9.185, 3.123, 8.798]]}}, "structure_relaxed_by_dft": {"cubic_cell_side_angstrom": 10.17, "positions_angstrom": {"Al": [[6.049, 9.766, 7.199], [1.49, 1.335, 8.435], [8.87, 10.155, 8.082], [8.119, 2.061, 1.207], [0.923, 8.578, 1.96]], "La": [[1.099, 8.338, 6.196], [2.101, 4.763, 8.914], [6.03, 7.573, 10.1], [1.368, 1.86, 5.072], [7.756, 6.658, 7.239]], "N": [[6.693, 4.409, 4.31], [8.047, 3.122, 2.674], [3.613, 8.936, 0.855], [2.628, 4.699, 1.404], [3.89, 6.214, 8.466], [8.314, 1.68, 8.779], [8.718, 6.594, 9.79], [6.402, 1.758, 0.577], [7.313, 1.767, 5.159], [5.495, 1.17, 3.158], [4.539, 8.698, 3.455], [7.502, 9.488, 3.902], [4.719, 2.754, 5.622], [5.504, 1.212, 8.0], [5.191, 10.121, 5.557], [3.418, 7.737, 5.908], [5.306, 3.846, 1.94], [5.643, 8.064, 7.701], [1.039, 8.086, 0.155], [2.139, 0.428, 9.8]], "O": [[0.361, 0.457, 7.446], [8.651, 3.772, 0.087], [4.386, 3.653, 8.223], [10.141, 5.196, 1.571], [1.279, 4.088, 6.498], [2.796, 1.846, 7.341], [7.842, 9.769, 6.592], [2.476, 9.965, 5.02], [9.594, 6.112, 5.856], [7.164, 9.729, 9.057], [7.415, 5.569, 1.68], [4.035, 4.93, 3.974], [0.825, 6.478, 8.219], [8.834, 0.535, 1.615], [1.666, 0.041, 2.271], [6.453, 5.408, 8.765], [9.431, 8.429, 8.136], [5.398, 5.264, 6.395], [1.086, 3.346, 3.288], [4.486, 6.513, 1.853], [0.586, 2.8, 8.997], [9.018, 4.261, 7.628], [2.126, 7.556, 2.79], [2.839, 8.595, 8.203], [9.442, 8.288, 2.404], [9.311, 3.526, 5.158], [3.669, 1.75, 1.377], [6.714, 9.048, 1.737], [9.769, 0.342, 4.881]], "Si": [[3.619, 7.895, 2.274], [5.143, 4.358, 5.052], [5.938, 9.629, 3.168], [8.293, 9.391, 2.373], [5.218, 2.112, 1.73], [7.927, 3.146, 4.385], [6.832, 4.314, 2.58], [1.232, 4.412, 2.18], [5.607, 1.455, 4.868], [8.736, 5.353, 0.722], [8.189, 0.282, 5.114], [6.696, 1.169, 9.209], [10.112, 7.396, 9.252], [9.96, 4.586, 6.246], [2.392, 8.919, 9.722], [2.784, 0.42, 1.173], [5.071, 5.125, 8.01], [3.887, 9.109, 5.025], [4.376, 2.259, 7.309], [4.034, 4.949, 2.296], [4.02, 7.606, 7.472], [9.159, 3.108, 8.798]]}}, "run_times": ["a learned potential's quench at 7 K/ps in LAMMPS, 4 melts to a run, 4 runs (399 atoms): 4,618 to 5,769 s each on 4 vCPUs (AMD EPYC).", "a learned potential's quench of 6 small cells in LAMMPS (79 atoms): 244 s on 4 vCPUs (AMD EPYC).", "r²SCAN relaxation, 6 runs (79 to 81 atoms): 35 to 121 s each on 16 vCPUs (AMD EPYC, Intel Xeon).", "r²SCAN single point, 6 runs (79 to 81 atoms): 6 to 18 s each on 16 vCPUs (AMD EPYC, Intel Xeon).", "HSE06 single point, 6 runs (79 to 81 atoms): 13 to 30 s each on 16 vCPUs (AMD EPYC)."]}